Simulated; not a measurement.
{"material": "Fm-3m YSb(100) on P6₃/mmc WSe₂(0001)", "family": "metals on semiconductors and insulators", "design": {"substrate": "WSe2", "film": "YSb", "fit": 1}, "method": "One abrupt interface between two stoichiometric slabs in vacuum, at 0 K, with the film strained to the substrate. Indices are on the axes of each space group's standard setting. Each crystal was relaxed beforehand in r²SCAN+rVV10 in VASP. The learned potential PET-MAD ranked its faces and endings, and with D3 chose the arrangement, and but for magnetic metals and some other magnets set the film's thinning and inner displacements and each slab's far face, which DFT holds as they are. r²SCAN+rVV10 in our DFT code (PAW, 480 eV, dipole correction) relaxed up to 6 Å on each side of the interface, and the same atoms of each slab alone, for up to three pairs of endings. The values are those of the pair with the highest work of separation less the cost of its two cuts, which is the potential's less what the bare slabs gain in DFT. Band edges are those of the unstrained bulk crystals in HSE06, plus any spin–orbit shift from r²SCAN in VASP, lined up by the atoms' potentials in each slab's middle, and followed to the interface along any field there.", "check_against_measurements": {"summary": "The barriers were compared with published measurements on 249 pairs, whatever face was measured and with a pair's two barriers related by its measured gap, and were 0.45 eV off for electrons and 0.53 for holes (root mean square), with the largest misses on wide gaps. Their differences between two substrates under one metal beat predicting none, though for electrons only narrowly without the gaps of over 5 eV, but those between two metals on one substrate didn't: they were 0.44 eV off against 0.38, though 70% of those measured at 0.2 eV or more had the right sign. The works were compared with those of 62 pairs, mostly from liquid drops on ceramics or glass and then raised by 28% (the median by which the solid metals' calculated surface energies exceed their liquids' measured surface tensions), and were 0.76 J/m² too high on average, most of all on nitrides, SiC and diamond, and their differences were worse than predicting none (1.04 against 0.54 J/m²). The dipole is unchecked. Where two metals' barriers were calculated to differ by 0.65 eV or more, the measured difference was typically a third of that, so a ranking of metals is the calculation's, and may not hold in real contacts. The 25 electron barriers that were calculated at 0.6 eV or less, with 1.5 eV or more for holes, were 0.5 eV too low on average. About a fifth of the library was added after this comparison: most of its magnets, ordered alloys and semimetals, every crystal of over 24 atoms, and those with Pr, Nd or a noble gas. Eleven electron barriers with those metals, seven of them Cr's, were then 0.77 eV off, or 0.43 without Cr on BN, which was 2.2 eV too low. Three more were stopped unfinished.", "properties": {"electron barrier": {"bar": "missed, with an error in a change of substrate of 0.63 eV, against a bar of 0.40 and 1.31 for predicting no change", "least_change_taken_as_resolved": "0.65 eV"}, "hole barrier": {"bar": "missed, with an error in a change of substrate of 0.80 eV, against a bar of 0.40 and 1.71 for predicting no change", "least_change_taken_as_resolved": "0.8 eV"}}, "failed": {"a barrier's change between two metals on one substrate": "an error of 0.44 eV, against a bar of 0.40 and 0.38 for predicting no change", "work of separation": "an error in a change of 1.04 J/m², against a bar of 0.45 and 0.54 for predicting no change"}}, "known_limit": "Against measurements of liquid metals on crystals with a gap, this method's works of separation did worse than predicting no change. They are those of ideal, clean faces, and can be many times the measured ones, above all on diamond, SiC and nitrides.", "warnings": ["Nothing tests how far the two crystals would react in time, or whether this interface could be grown. Other faces, endings or oxygen contents can give very different values."], "caution": "Some of these results are doubtful; see the notes after them.", "substrate": {"formula": "WSe2", "space_group": "P6_3/mmc", "lattice_lengths_A": [3.299, 3.299, 13.083], "face": "(0001)", "cells_in_the_ending": 1, "outer_planes_before_relaxing": "Se, W at 1.7 Å", "on_the_relaxed_bare_face": "each element's outermost atom lies at a depth of 0.0 Å for Se and 1.7 Å for W", "hse06_gap_eV": 1.42, "r2scan_rvv10_gap_without_spin_orbit_coupling_eV": 1.12, "spin_orbit_coupling_included": true, "bare_ionisation_energy_eV": 5.12, "bare_electron_affinity_eV": 3.7}, "film": {"formula": "YSb", "space_group": "Fm-3m", "lattice_lengths_A": [6.192, 6.192, 6.192], "face": "(100)", "cells_in_the_ending": 1, "outer_planes_before_relaxing": "YSb, YSb at 3.1 Å", "on_the_relaxed_bare_face": "each element's outermost atom lies at a depth of 0.0 Å for Sb and 0.2 Å for Y", "note": "The lattice lengths are the unstrained crystal's, and the bare levels the strained film's.", "bare_work_function_eV": 4.07}, "fit": "6 cells of YSb(100) on 12 of WSe₂(0001), with [01-3] along [11-20], in 113.1 Å² and 192 atoms; the film is strained by +2.6% and −4.2% in the plane and +0.4% along its normal", "values": {"electron_barrier_eV": 0.3, "hole_barrier_eV": 1.11, "work_of_separation_J_per_m2": 0.35, "shortest_distance_across_A": 3.47, "interface_dipole_eV": 0.07}, "standard_errors": {}, "definitions": {"electron_barrier_eV": "The substrate's conduction edge less the Fermi level.", "hole_barrier_eV": "The Fermi level less the substrate's valence edge.", "work_of_separation_J_per_m2": "The energy to part the interface into two relaxed slabs, with the film still strained.", "shortest_distance_across_A": "The shortest distance between an atom of the substrate and one of the film.", "interface_dipole_eV": "How far joining raises the film's levels against the substrate's, from where a common vacuum level puts them."}, "search": ["the learned potential PET-MAD, with D3's dispersion, relaxed 32 placings, and has a work of separation of 0.51 J/m² for this one", "WSe₂ ends, before relaxing and in one cell of its face, in Se, W at 1.7 Å", "YSb ends, before relaxing and in one cell of its face, in YSb, YSb at 3.1 Å"], "other_endings": [], "bonding": "shortest distance across 3.47 Å (Y–Se, the film's atom first); contacts within 1.17 times their covalent radii and 0.7 Å of both atoms' shortest: Y–Se 1.8 per nm² at 3.47–3.61 Å", "structure": {"cell_A": [[-9.898, 0.0, 0.0], [3.299, -11.429, 0.0], [0.0, 0.0, 50.4]], "symbols": "Se W Se Se W Se Se W Se Se W Se Se W Se Se W Se Se W Se Se W Se Se W Se Se W Se Se W Se Se W Se Se W Se Se W Se Se W Se Se W Se Se W Se Se W Se Se W Se Se W Se Se W Se Se W Se Se W Se Se W Se Se W Se Se W Se Se W Se Se W Se Se W Se Se W Se Se W Se Se W Se Se W Se Se W Se Se W Se Se W Se Se W Se Se W Se Se W Se Se W Se Se W Se Se W Se Se W Se Se W Se Se W Se Se W Se Se W Se Se W Se Y Sb Y Sb Y Sb Y Sb Y Sb Y Sb Y Sb Y Sb Y Sb Y Sb Y Sb Y Sb Y Sb Y Sb Y Sb Y Sb Y Sb Y Sb Y Sb Y Sb Y Sb Y Sb Y Sb Y Sb", "substrate_atoms": 144, "positions_from_the_learned_potential_A": [[-3.29, -7.63, 7.26], [-4.95, -6.67, 8.92], [-3.3, -7.63, 10.58], [-4.95, -6.67, 13.9], [-3.3, -7.62, 15.57], [-4.95, -6.67, 17.23], [-3.3, -7.62, 20.44], [-4.95, -6.67, 22.11], [-3.3, -7.62, 23.77], [-4.94, -6.66, 27.05], [-3.3, -7.61, 28.76], [-4.97, -6.63, 30.35], [-4.94, -4.77, 7.26], [-6.59, -3.82, 8.92], [-4.95, -4.77, 10.58], [-6.6, -3.81, 13.9], [-4.95, -4.76, 15.57], [-6.6, -3.81, 17.23], [-4.95, -4.76, 20.44], [-6.6, -3.81, 22.11], [-4.95, -4.76, 23.77], [-6.63, -3.78, 27.07], [-4.97, -4.74, 28.69], [-6.59, -3.81, 30.41], [-6.59, -1.91, 7.26], [-8.24, -0.96, 8.92], [-6.59, -1.91, 10.58], [-8.25, -0.95, 13.9], [-6.6, -1.9, 15.57], [-8.25, -0.95, 17.23], [-6.6, -1.9, 20.44], [-8.25, -0.95, 22.11], [-6.6, -1.9, 23.77], [-8.25, -0.94, 27.1], [-6.6, -1.89, 28.76], [-8.26, -0.94, 30.42], [0.01, -7.63, 7.26], [-1.65, -6.67, 8.92], [0.0, -7.63, 10.58], [-1.65, -6.67, 13.9], [0.0, -7.62, 15.57], [-1.65, -6.67, 17.23], [0.0, -7.62, 20.44], [-1.65, -6.67, 22.11], [0.0, -7.62, 23.77], [-1.66, -6.65, 27.09], [-0.01, -7.61, 28.74], [-1.65, -6.65, 30.44], [-1.64, -4.77, 7.26], [-3.3, -3.82, 8.92], [-1.65, -4.77, 10.58], [-3.3, -3.81, 13.9], [-1.65, -4.76, 15.57], [-3.3, -3.81, 17.23], [-1.65, -4.76, 20.44], [-3.3, -3.81, 22.11], [-1.65, -4.76, 23.77], [-3.29, -3.8, 27.05], [-1.66, -4.74, 28.75], [-3.34, -3.8, 30.36], [-3.29, -1.91, 7.26], [-4.95, -0.96, 8.92], [-3.3, -1.91, 10.58], [-4.95, -0.95, 13.9], [-3.3, -1.9, 15.57], [-4.95, -0.95, 17.23], [-3.3, -1.9, 20.44], [-4.95, -0.95, 22.11], [-3.3, -1.9, 23.77], [-4.97, -0.93, 27.08], [-3.31, -1.89, 28.71], [-4.93, -0.94, 30.41], [-1.64, -10.48, 7.26], [-3.3, -9.53, 8.92], [-1.65, -10.48, 10.58], [-3.3, -9.52, 13.9], [-1.65, -10.48, 15.57], [-3.3, -9.52, 17.23], [-1.65, -10.48, 20.44], [-3.3, -9.52, 22.11], [-1.65, -10.48, 23.77], [-3.31, -9.51, 27.1], [-1.65, -10.46, 28.75], [-3.31, -9.52, 30.43], [-6.59, -7.63, 7.26], [1.65, -6.67, 8.92], [-6.59, -7.63, 10.58], [1.65, -6.67, 13.9], [-6.6, -7.62, 15.57], [1.65, -6.67, 17.23], [-6.6, -7.62, 20.44], [1.65, -6.67, 22.11], [-6.6, -7.62, 23.77], [1.63, -6.65, 27.07], [-6.6, -7.61, 28.7], [1.66, -6.68, 30.38], [-8.24, -4.77, 7.26], [0.0, -3.82, 8.92], [-8.24, -4.77, 10.58], [0.0, -3.81, 13.9], [-8.25, -4.76, 15.57], [0.0, -3.81, 17.23], [-8.25, -4.76, 20.44], [0.0, -3.81, 22.11], [-8.25, -4.76, 23.77], [-0.01, -3.79, 27.09], [-8.25, -4.75, 28.76], [-0.01, -3.79, 30.42], [0.01, -1.91, 7.26], [-1.65, -0.96, 8.92], [0.0, -1.91, 10.58], [-1.65, -0.95, 13.9], [0.0, -1.9, 15.57], [-1.65, -0.95, 17.23], [0.0, -1.9, 20.44], [-1.65, -0.95, 22.11], [0.0, -1.9, 23.77], [-1.65, -0.94, 27.06], [-0.01, -1.88, 28.75], [-1.68, -0.94, 30.4], [1.66, -10.48, 7.26], [0.0, -9.53, 8.92], [1.65, -10.48, 10.58], [0.0, -9.52, 13.9], [1.65, -10.48, 15.57], [0.0, -9.52, 17.23], [1.65, -10.48, 20.44], [0.0, -9.52, 22.11], [1.65, -10.48, 23.77], [-0.01, -9.51, 27.08], [1.65, -10.47, 28.72], [0.02, -9.52, 30.38], [-4.94, -10.48, 7.26], [-6.59, -9.53, 8.92], [-4.95, -10.48, 10.58], [-6.6, -9.52, 13.9], [-4.95, -10.48, 15.57], [-6.6, -9.52, 17.23], [-4.95, -10.48, 20.44], [-6.6, -9.52, 22.11], [-4.95, -10.48, 23.77], [-6.59, -9.52, 27.06], [-4.96, -10.46, 28.76], [-6.62, -9.49, 30.39], [1.31, -5.48, 42.87], [-5.56, -4.53, 43.14], [-5.56, -4.53, 39.96], [1.31, -5.48, 39.87], [1.31, -5.47, 36.79], [-5.56, -4.52, 36.85], [-5.58, -4.52, 33.77], [1.3, -5.46, 33.72], [2.96, -11.19, 42.87], [-3.91, -10.24, 43.14], [-3.91, -10.24, 39.96], [2.96, -11.19, 39.87], [2.97, -11.19, 36.79], [-3.92, -10.24, 36.86], [-3.91, -10.23, 33.77], [2.96, -11.18, 33.71], [-0.89, -9.29, 42.87], [2.13, -8.34, 43.14], [2.14, -8.34, 39.96], [-0.89, -9.29, 39.87], [-0.9, -9.28, 36.8], [2.13, -8.33, 36.86], [2.14, -8.32, 33.79], [-0.91, -9.28, 33.73], [-4.74, -7.38, 42.87], [-1.71, -6.43, 43.14], [-1.71, -6.43, 39.96], [-4.74, -7.38, 39.87], [-4.74, -7.38, 36.8], [-1.72, -6.42, 36.87], [-1.72, -6.43, 33.79], [-4.74, -7.39, 33.73], [-2.54, -3.57, 42.87], [0.48, -2.62, 43.14], [0.49, -2.62, 39.96], [-2.54, -3.57, 39.87], [-2.53, -3.56, 36.79], [0.48, -2.61, 36.86], [0.48, -2.61, 33.77], [-2.52, -3.56, 33.72], [-6.39, -1.67, 42.87], [-3.36, -0.72, 43.14], [-3.36, -0.72, 39.96], [-6.39, -1.67, 39.87], [-6.39, -1.67, 36.79], [-3.37, -0.71, 36.86], [-3.37, -0.71, 33.79], [-6.4, -1.67, 33.72]], "relaxed_positions_A": [[-3.29, -7.63, 7.26], [-4.95, -6.67, 8.92], [-3.3, -7.63, 10.58], [-4.95, -6.67, 13.9], [-3.3, -7.62, 15.57], [-4.95, -6.67, 17.23], [-3.3, -7.62, 20.44], [-4.95, -6.67, 22.11], [-3.3, -7.62, 23.77], [-4.94, -6.67, 26.99], [-3.31, -7.61, 28.7], [-4.97, -6.64, 30.31], [-4.94, -4.77, 7.26], [-6.59, -3.82, 8.92], [-4.95, -4.77, 10.58], [-6.6, -3.81, 13.9], [-4.95, -4.76, 15.57], [-6.6, -3.81, 17.23], [-4.95, -4.76, 20.44], [-6.6, -3.81, 22.11], [-4.95, -4.76, 23.77], [-6.62, -3.79, 27.02], [-4.95, -4.76, 28.64], [-6.58, -3.82, 30.36], [-6.59, -1.91, 7.26], [-8.24, -0.96, 8.92], [-6.59, -1.91, 10.58], [-8.25, -0.95, 13.9], [-6.6, -1.9, 15.57], [-8.25, -0.95, 17.23], [-6.6, -1.9, 20.44], [-8.25, -0.95, 22.11], [-6.6, -1.9, 23.77], [-8.25, -0.95, 27.03], [-6.6, -1.9, 28.7], [-8.26, -0.95, 30.36], [0.01, -7.63, 7.26], [-1.65, -6.67, 8.92], [0.0, -7.63, 10.58], [-1.65, -6.67, 13.9], [0.0, -7.62, 15.57], [-1.65, -6.67, 17.23], [0.0, -7.62, 20.44], [-1.65, -6.67, 22.11], [0.0, -7.62, 23.77], [-1.66, -6.66, 27.04], [-0.0, -7.61, 28.69], [-1.66, -6.65, 30.39], [-1.64, -4.77, 7.26], [-3.3, -3.82, 8.92], [-1.65, -4.77, 10.58], [-3.3, -3.81, 13.9], [-1.65, -4.76, 15.57], [-3.3, -3.81, 17.23], [-1.65, -4.76, 20.44], [-3.3, -3.81, 22.11], [-1.65, -4.76, 23.77], [-3.29, -3.81, 26.99], [-1.66, -4.75, 28.7], [-3.33, -3.8, 30.31], [-3.29, -1.91, 7.26], [-4.95, -0.96, 8.92], [-3.3, -1.91, 10.58], [-4.95, -0.95, 13.9], [-3.3, -1.9, 15.57], [-4.95, -0.95, 17.23], [-3.3, -1.9, 20.44], [-4.95, -0.95, 22.11], [-3.3, -1.9, 23.77], [-4.97, -0.94, 27.02], [-3.3, -1.9, 28.65], [-4.92, -0.94, 30.36], [-1.64, -10.48, 7.26], [-3.3, -9.53, 8.92], [-1.65, -10.48, 10.58], [-3.3, -9.52, 13.9], [-1.65, -10.48, 15.57], [-3.3, -9.52, 17.23], [-1.65, -10.48, 20.44], [-3.3, -9.52, 22.11], [-1.65, -10.48, 23.77], [-3.31, -9.52, 27.04], [-1.65, -10.47, 28.69], [-3.31, -9.53, 30.38], [-6.59, -7.63, 7.26], [1.65, -6.67, 8.92], [-6.59, -7.63, 10.58], [1.65, -6.67, 13.9], [-6.6, -7.62, 15.57], [1.65, -6.67, 17.23], [-6.6, -7.62, 20.44], [1.65, -6.67, 22.11], [-6.6, -7.62, 23.77], [1.63, -6.65, 27.01], [-6.6, -7.61, 28.65], [1.66, -6.68, 30.34], [-8.24, -4.77, 7.26], [0.0, -3.82, 8.92], [-8.24, -4.77, 10.58], [0.0, -3.81, 13.9], [-8.25, -4.76, 15.57], [0.0, -3.81, 17.23], [-8.25, -4.76, 20.44], [0.0, -3.81, 22.11], [-8.25, -4.76, 23.77], [-0.0, -3.8, 27.03], [-8.25, -4.76, 28.7], [-0.0, -3.78, 30.37], [0.01, -1.91, 7.26], [-1.65, -0.96, 8.92], [0.0, -1.91, 10.58], [-1.65, -0.95, 13.9], [0.0, -1.9, 15.57], [-1.65, -0.95, 17.23], [0.0, -1.9, 20.44], [-1.65, -0.95, 22.11], [0.0, -1.9, 23.77], [-1.65, -0.95, 27.0], [-0.01, -1.89, 28.69], [-1.68, -0.94, 30.34], [1.66, -10.48, 7.26], [0.0, -9.53, 8.92], [1.65, -10.48, 10.58], [0.0, -9.52, 13.9], [1.65, -10.48, 15.57], [0.0, -9.52, 17.23], [1.65, -10.48, 20.44], [0.0, -9.52, 22.11], [1.65, -10.48, 23.77], [-0.01, -9.51, 27.01], [1.65, -10.47, 28.66], [0.02, -9.52, 30.33], [-4.94, -10.48, 7.26], [-6.59, -9.53, 8.92], [-4.95, -10.48, 10.58], [-6.6, -9.52, 13.9], [-4.95, -10.48, 15.57], [-6.6, -9.52, 17.23], [-4.95, -10.48, 20.44], [-6.6, -9.52, 22.11], [-4.95, -10.48, 23.77], [-6.59, -9.52, 27.0], [-4.96, -10.47, 28.69], [-6.62, -9.5, 30.34], [1.3, -5.47, 42.94], [-5.57, -4.52, 43.22], [-5.57, -4.52, 40.04], [1.3, -5.47, 39.95], [1.3, -5.47, 36.87], [-5.57, -4.52, 36.93], [-5.6, -4.5, 33.9], [1.3, -5.47, 33.75], [2.95, -11.19, 42.94], [-3.92, -10.23, 43.22], [-3.92, -10.23, 40.04], [2.95, -11.18, 39.95], [2.96, -11.19, 36.86], [-3.92, -10.23, 36.92], [-3.9, -10.21, 33.87], [2.96, -11.19, 33.72], [-0.9, -9.28, 42.94], [2.13, -8.33, 43.22], [2.13, -8.33, 40.04], [-0.9, -9.28, 39.95], [-0.9, -9.28, 36.87], [2.13, -8.33, 36.93], [2.14, -8.33, 33.9], [-0.89, -9.28, 33.74], [-4.75, -7.38, 42.94], [-1.72, -6.42, 43.22], [-1.72, -6.42, 40.04], [-4.75, -7.37, 39.95], [-4.74, -7.37, 36.87], [-1.72, -6.42, 36.92], [-1.72, -6.43, 33.85], [-4.75, -7.37, 33.74], [-2.55, -3.57, 42.94], [0.48, -2.61, 43.22], [0.48, -2.61, 40.04], [-2.55, -3.56, 39.95], [-2.54, -3.57, 36.86], [0.48, -2.61, 36.93], [0.47, -2.63, 33.89], [-2.54, -3.57, 33.73], [-6.4, -1.66, 42.94], [-3.37, -0.71, 43.22], [-3.37, -0.71, 40.04], [-6.4, -1.66, 39.95], [-6.4, -1.66, 36.86], [-3.37, -0.71, 36.93], [-3.37, -0.71, 33.9], [-6.41, -1.65, 33.74]], "largest_force_eV_per_A": 0.033}, "notes_on_the_results": {"warnings": ["YSb has few states at its Fermi level, which its faces, strain or doping can therefore move, and it's calculated without spin–orbit coupling."]}, "run_times": ["structure search with the learned potential PET-MAD and D3 (192 atoms): 188 s on 16 vCPUs (AMD EPYC).", "r²SCAN+rVV10 potentials and edges of a bulk crystal in our DFT code (6 atoms): 6 s on 16 vCPUs (AMD EPYC).", "HSE06 band edges of a bulk crystal in our DFT code (6 atoms): 15 s on 16 vCPUs (AMD EPYC).", "r²SCAN+rVV10 relaxation of a slab in our DFT code, 3 runs (48 to 192 atoms): 55 to 846 s each on 16 vCPUs (Intel Xeon).", "r²SCAN+rVV10 single point of a slab in our DFT code, 2 runs (144 to 192 atoms): 292 to 738 s each on 60 vCPUs (AMD EPYC).", "r²SCAN+rVV10 single point of a slab in our DFT code (48 atoms): 96 s on 16 vCPUs (Intel Xeon)."]}